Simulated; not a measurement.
{"property": "how strain changes a point defect's energies", "host": "crystalline InGaZnO4 with Ga and Zn ordered", "formula": "InGaZnO4", "defect": "Fe on a site of Ga", "symbol": "Fe_Ga", "method": "Plane-wave PAW DFT, in a supercell of 168 sites with one k-point away from Γ, Gaussian smearing of 0.01 eV and no symmetry, at 0 K and without vibrations, dispersion or spin–orbit coupling. Each charge starts from its own lowest site, structure and spin, which a search of many sites, rebonded shapes and random moves had found in r²SCAN and HSE06, without strain. HSE06 relaxed the atoms to 0.005 eV/Å without strain, and to 0.01 at each strain of the series. DD-r²SCAN and r²SCAN each moved the atoms again, without strain. Each method has its own lattice and elastic constants, and its cutoff's middle is 510 eV in HSE06, 570 eV in DD-r²SCAN and 570 eV in r²SCAN. DD-r²SCAN is a dielectric-dependent global hybrid on r²SCAN, whose 24.7% of exact exchange is the inverse of r²SCAN's optical permittivity. Each relaxed cell was searched for lower electronic states, with an open shell's net spin held. A strained one starts from the unstrained structure and magnetic order, so another form may come lower under strain. Dipoles come from the stress less the perfect supercell's, averaged over the defect's own symmetry. Charged formation energies have Kumagai and Oba's correction, with r²SCAN's static permittivity and its slope in the strain. Their dipoles take the band edge's own slope, in place of the program's estimated offset.", "known_error": "Against measurements, and as a share of their mean size, HSE06 missed the volumes of 12 dopants in Si, Ge, GaAs and diamond by 20% on average, the pressure shifts of 16 levels in Si, Ge, GaAs and InP by 19%, and the traceless dipoles of 6 defects in Si and diamond by 26%, with every clear sign right. Most of those levels' shifts are largely the band's own. No other host was checked, and so no oxide or nitride.", "definitions": "Strain and stress are positive in tension. The conventional cell's a lies along x and its b in the plane of x and y, and tensors are listed as xx, yy, zz, yz, xz and xy. The elastic dipole is minus the formation energy's slope in the strain, with the atoms' chemical potentials fixed. The relaxation volume is that energy's slope in the pressure, where 1 Å³ is 6.24 meV/GPa. It's the crystal's change of volume at a fixed number of sites. An atom's listed neighbours are only its nearest, and may leave out bonds that are over about a tenth longer. A charged defect's values depend on where its electrons go, and have the Fermi level tied to the valence band's top unless they name the conduction band. Where a strain splits either edge, dipoles and slopes take its mean, while the series takes the highest valence state and the lowest conduction one. Under biaxial strain the crystal is a film on the named plane with a free face, and under uniaxial stress a bar along the named direction with free sides, both by linear elasticity. The values hold only for the printed form and its copies under the host's symmetry. Any form on an unlike site or along an unlike bond wasn't strained, though it can lie close in energy and have slopes of the other sign.", "notes": ["All the methods share a supercell and k-point that needn't have the host's symmetry. Where an unpaired electron has nearly equal orbitals to choose from, that can pick one or turn the dipole."], "host_crystal": {"space_group": "P2/m", "a_b_c_Å": {"HSE06": [5.751, 3.292, 8.862], "DD-r²SCAN": [5.718, 3.272, 8.774], "r²SCAN": [5.758, 3.296, 8.828]}, "β_in_HSE06_degrees": 103.1, "volume_per_atom_Å3": {"HSE06": 11.67, "DD-r²SCAN": 11.42, "r²SCAN": 11.65}, "bulk_modulus_GPa": {"HSE06": 171, "DD-r²SCAN": 189, "r²SCAN": 176}, "elastic_constants_in_HSE06_GPa": {"C11": 278, "C12": 146, "C13": 133, "C15": 8, "C22": 283, "C23": 132, "C25": -10, "C33": 206, "C35": 2, "C44": 73, "C46": -11, "C55": 71, "C66": 66}, "band_gap_eV": {"HSE06": 3.03, "DD-r²SCAN": 4.2, "r²SCAN": 1.79}, "gap_under_pressure_meV_per_GPa": {"HSE06": 23.1, "DD-r²SCAN": 23.0, "r²SCAN": 19.7}, "dipole_to_add_per_unit_charge_for_the_conduction_band_in_HSE06_eV": [6.1, 8.3, 1.0, 0.0, 0.0, 0.0]}, "states": [{"charge": 1, "net_spin_μB": 4, "structure_in_HSE06": {"point_group_within_0.04_Å": "m", "in_words": "One Fe has 5 O at 1.81 to 1.98 Å, and lies on a site of Ga, which in the perfect crystal has 5 neighbours at a mean 1.95 Å. The largest moments, in μB, are 3.49 on Fe, 0.16 on O, 0.13 on O and 0.13 on O.", "nearest_atoms_Å": ["Fe 0.00 0.00 0.00", "O 0.00 0.00 1.81", "O -1.82 0.01 -0.19", "O 0.92 1.64 -0.15", "O 0.92 -1.64 -0.15", "O -0.02 0.00 -1.98"]}, "Bader_charges_and_volumes_in_HSE06": "Fe +1.95 e and 7.9 Å³; the perfect host's Ga +1.99 e and 8.0 Å³; the perfect host's In +1.98 e and 11.6 Å³; the perfect host's O -1.33 e and 13.1 Å³; the perfect host's Zn +1.35 e and 9.8 Å³", "elastic_dipole_eV": {"HSE06": [1.6, -0.5, 0.7, 0.0, -0.2, 0.0], "DD-r²SCAN": [2.1, -0.1, 1.1, 0.0, -0.3, 0.0], "r²SCAN": [1.6, -0.2, 1.3, 0.0, -0.5, 0.0]}, "relaxation_volume_Å3": {"HSE06": 0.6, "DD-r²SCAN": 0.9, "r²SCAN": 0.9}, "relaxation_volume_with_the_Fermi_level_at_the_conduction_band_Å3": {"HSE06": 4.3, "DD-r²SCAN": 4.6, "r²SCAN": 4.1}, "slopes_of_the_formation_energy": {"meV_per_%_of_biaxial_strain": {"(0 0 1)": {"HSE06": -2, "DD-r²SCAN": -6, "r²SCAN": 3}}, "meV_per_%_of_strain_under_uniaxial_stress": {"[1 0 0]": {"HSE06": -15, "DD-r²SCAN": -17, "r²SCAN": -12}}}}, {"charge": 0, "net_spin_μB": 5, "structure_in_HSE06": {"point_group_within_0.04_Å": "m", "in_words": "One Fe has 4 O at 1.89 to 1.97 Å and 1 O at 2.18 Å, and lies on a site of Ga, which in the perfect crystal has 5 neighbours at a mean 1.95 Å. The largest moments, in μB, are 4.19 on Fe, 0.17 on O, 0.15 on O and 0.15 on O.", "nearest_atoms_Å": ["Fe 0.00 0.00 0.00", "O -1.87 0.00 -0.30", "O 0.92 1.68 -0.20", "O 0.92 -1.68 -0.20", "O 0.00 0.00 1.97", "O -0.02 0.00 -2.18"]}, "Bader_charges_and_volumes_in_HSE06": "Fe +1.90 e and 8.7 Å³", "elastic_dipole_eV": {"HSE06": [1.2, 2.0, 1.6, 0.0, 0.1, 0.0], "DD-r²SCAN": [1.6, 2.4, 1.9, 0.0, 0.1, 0.0], "r²SCAN": [1.0, 1.9, 1.7, 0.0, 0.1, 0.0]}, "relaxation_volume_Å3": {"HSE06": 1.5, "DD-r²SCAN": 1.6, "r²SCAN": 1.4}, "slopes_of_the_formation_energy": {"meV_per_%_of_biaxial_strain": {"(0 0 1)": {"HSE06": -11, "DD-r²SCAN": -17, "r²SCAN": -8}}, "meV_per_%_of_strain_under_uniaxial_stress": {"[1 0 0]": {"HSE06": 2, "DD-r²SCAN": 0, "r²SCAN": 3}}}}], "levels": [{"transition": "(+1/0)", "above_the_valence_band_eV": {"HSE06": 0.64, "DD-r²SCAN": 0.87, "r²SCAN": 0.4}, "growth_of_its_distance_from_the_valence_band_meV_per_GPa": {"HSE06": 6, "DD-r²SCAN": 5, "r²SCAN": 3}, "growth_of_its_distance_from_the_conduction_band_meV_per_GPa": {"HSE06": 17, "DD-r²SCAN": 18, "r²SCAN": 16}}], "agreement_of_the_methods": "Each of the defect's volumes and slopes has 3 methods. Of the 7 that aren't close to zero, they agree on every sign, and their range is a median 29% of the largest size. They agree on the order of the charges' volumes.", "series_in_HSE06": {"hydrostatic_pressure": {"volume_change_%": [-1.5, 0.0, 1.5], "pressure_GPa": [2.68, 0.0, -2.45], "band_gap_eV": [3.092, 3.032, 2.974], "charge_+1": {"change_in_formation_energy_meV": [9, 0, -10], "the_same_at_the_conduction_band_meV": [68, 0, -68], "mean_distance_from_Fe_to_its_5_nearest_O_Å": [1.869, 1.878, 1.887]}, "charge_0": {"change_in_formation_energy_meV": [24, 0, -23], "mean_distance_from_Fe_to_its_4_nearest_O_Å": [1.92, 1.928, 1.935]}, "(+1/0)_above_the_valence_band_eV": [0.656, 0.641, 0.627]}, "biaxial_strain_on_(0 0 1)": {"strain_%": [-2.0, -1.0, 0.0, 1.0, 2.0], "stress_GPa": [-5.47, -2.64, 0.0, 2.47, 4.77], "volume_change_per_unit_strain": 0.71, "band_gap_eV": [3.303, 3.166, 3.032, 2.904, 2.783], "rise_of_the_valence_top_beyond_its_mean_slope_meV": [0, 0, 0, -1, -5], "charge_+1": {"change_in_formation_energy_meV": [6, 3, 0, -6, -15], "the_same_at_the_conduction_band_meV": [276, 136, 0, -134, -264], "mean_distance_from_Fe_to_its_5_nearest_O_Å": [1.875, 1.876, 1.878, 1.879, 1.881]}, "charge_0": {"change_in_formation_energy_meV": [30, 13, 0, -9, -15], "mean_distance_from_Fe_to_its_4_nearest_O_Å": [1.912, 1.92, 1.928, 1.935, 1.942]}, "(+1/0)_above_the_valence_band_eV": [0.664, 0.651, 0.641, 0.637, 0.64]}, "uniaxial_stress_along_[1 0 0]": {"strain_%": [-1.0, 0.0, 1.0], "stress_GPa": [-1.73, 0.0, 1.7], "volume_change_per_unit_strain": 0.24, "band_gap_eV": [3.063, 3.032, 3.002], "charge_+1": {"change_in_formation_energy_meV": [15, 0, -16], "the_same_at_the_conduction_band_meV": [45, 0, -47], "mean_distance_from_Fe_to_its_5_nearest_O_Å": [1.878, 1.878, 1.878]}, "charge_0": {"change_in_formation_energy_meV": [-2, 0, 2], "mean_distance_from_Fe_to_its_4_nearest_O_Å": [1.926, 1.928, 1.93]}, "(+1/0)_above_the_valence_band_eV": [0.624, 0.641, 0.659]}}, "run_times": ["HSE06 relaxation and search for lower states of the perfect supercell, in the DFT code (168 atoms): 39 s on one H100.", "HSE06 relaxation and search for lower states, in the DFT code (168 atoms): 36 s on one H100.", "HSE06 relaxations and searches for lower states under strain of the perfect supercell, in the DFT code, 3 runs (168 atoms): 62 to 110 s each on one H200.", "HSE06 relaxations and searches for lower states under strain, in the DFT code, 2 runs (168 atoms): 194 to 231 s each on one H100.", "HSE06 relaxation and search for lower states, in the DFT code (168 atoms): 36 s on one H200.", "DD-r²SCAN relaxation and search for lower states of the perfect supercell, in the DFT code (168 atoms): 48 s on one H200.", "DD-r²SCAN relaxation and search for lower states, in the DFT code (168 atoms): 57 s on one H200.", "DD-r²SCAN relaxation and search for lower states, in the DFT code (168 atoms): 44 s on one H100.", "r²SCAN relaxation and search for lower states of the perfect supercell, in the DFT code (168 atoms): 88 s on 16 vCPUs (AMD EPYC).", "r²SCAN relaxation and search for lower states, in the DFT code, 2 runs (168 atoms): 161 to 223 s each on 16 vCPUs (AMD EPYC)."]}